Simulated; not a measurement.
{"property": "how strain changes a point defect's energies", "host": "rock-salt MgO", "formula": "MgO", "defect": "Na on a site of Mg", "symbol": "Na_Mg", "method": "Plane-wave PAW DFT, in a supercell of 160 sites with one k-point away from Γ, Gaussian smearing of 0.01 eV and no symmetry, at 0 K and without vibrations, dispersion or spin–orbit coupling. Each charge starts from its own lowest site, structure and spin, which a search of many sites, rebonded shapes and random moves had found in r²SCAN and HSE06, without strain and with an older build. HSE06 relaxed the atoms to 0.005 eV/Å without strain, and to 0.01 at each strain of the series. DD-r²SCAN, r²SCAN and HSEsol each moved the atoms again, without strain. Each method has its own lattice and elastic constants, and its cutoff's middle is 510 eV in HSE06, 570 eV in DD-r²SCAN, 570 eV in r²SCAN and 570 eV in HSEsol. DD-r²SCAN is a dielectric-dependent global hybrid on r²SCAN, whose 33.3% of exact exchange is the inverse of r²SCAN's optical permittivity. G₀W₀ gives only the slope of the host's gap, on r²SCAN's orbitals and lattice and among 6×6×6 k-points. Each relaxed cell was searched for lower electronic states, with an open shell's net spin held. A strained one starts from the unstrained structure and magnetic order, so another form may come lower under strain. Dipoles come from the stress less the perfect supercell's, averaged over the defect's own symmetry. Charged formation energies have Kumagai and Oba's correction, with r²SCAN's static permittivity and its slope in the strain. Their dipoles take the band edge's own slope, in place of the program's estimated offset.", "known_error": "Against measurements, and as a share of their mean size, HSE06 missed the volumes of 12 dopants in Si, Ge, GaAs and diamond by 20% on average, the pressure shifts of 16 levels in Si, Ge, GaAs and InP by 19%, and the traceless dipoles of 6 defects in Si and diamond by 26%, with every clear sign right. Most of those levels' shifts are largely the band's own. No other host was checked, and so no oxide or nitride.", "definitions": "Strain and stress are positive in tension. The conventional cell's a lies along x and its b in the plane of x and y, and tensors are listed as xx, yy, zz, yz, xz and xy. The elastic dipole is minus the formation energy's slope in the strain, with the atoms' chemical potentials fixed. The relaxation volume is that energy's slope in the pressure, where 1 Å³ is 6.24 meV/GPa. It's the crystal's change of volume at a fixed number of sites. An atom's listed neighbours are only its nearest, and may leave out bonds that are over about a tenth longer. A charged defect's values depend on where its electrons go, and have the Fermi level tied to the valence band's top unless they name the conduction band. Where a strain splits either edge, dipoles and slopes take its mean, while the series takes the highest valence state and the lowest conduction one. Under biaxial strain the crystal is a film on the named plane with a free face, and under uniaxial stress a bar along the named direction with free sides, both by linear elasticity. Planes or directions that are alike in HSE06 are listed apart where another method tells them apart. They may be alike only by chance. Otherwise that method's state has less symmetry, or a slight distortion was averaged away in HSE06, and then which of them is singled out is arbitrary. Slopes are for the printed orientation under each equivalent plane or direction. The series takes at each sign the one that lowers the energy most, as if the defect could turn. Each charge is oriented and turned by itself, so the difference of two charges' printed slopes needn't be a level's.", "notes": ["All the methods share a supercell and k-point that needn't have the host's symmetry. Where an unpaired electron has nearly equal orbitals to choose from, that can pick one or turn the dipole.", "r²SCAN has no value for the charge 0, since its spin was shared out differently."], "host_crystal": {"space_group": "Fm-3m", "a_b_c_Å": {"HSE06": [4.202, 4.202, 4.202], "DD-r²SCAN": [4.166, 4.166, 4.166], "r²SCAN": [4.204, 4.204, 4.204], "HSEsol": [4.175, 4.175, 4.175]}, "volume_per_atom_Å3": {"HSE06": 9.27, "DD-r²SCAN": 9.04, "r²SCAN": 9.29, "HSEsol": 9.1}, "bulk_modulus_GPa": {"HSE06": 167, "DD-r²SCAN": 181, "r²SCAN": 167, "HSEsol": 173}, "elastic_constants_in_HSE06_GPa": {"C11": 306, "C12": 97, "C44": 155}, "band_gap_eV": {"HSE06": 6.55, "DD-r²SCAN": 8.94, "r²SCAN": 5.69, "HSEsol": 6.69}, "gap_under_pressure_meV_per_GPa": {"HSE06": 64.5, "DD-r²SCAN": 64.7, "r²SCAN": 61.2, "HSEsol": 63.3, "G₀W₀": 73.0}, "dipole_to_add_per_unit_charge_for_the_conduction_band_in_HSE06_eV": [10.8, 10.8, 10.8, 0.0, 0.0, 0.0]}, "states": [{"charge": 0, "net_spin_μB": 1, "structure_in_HSE06": {"point_group_within_0.04_Å": "m", "in_words": "One Na has 6 O at 2.17 to 2.23 Å and 12 Mg at 2.91 to 3.06 Å, and lies on a site of Mg, which in the perfect crystal has 6 neighbours at a mean 2.10 Å. The largest moments, in μB, are 0.59 on O.", "nearest_atoms_Å": ["Na 0.00 0.00 0.00", "O 0.01 0.00 -2.17", "O 0.01 -2.21 0.08", "O 2.21 0.00 0.08", "O -2.20 0.00 0.07", "O 0.01 2.21 0.07", "O -0.01 0.00 2.23", "Mg -2.08 0.00 -2.04", "Mg 0.01 -2.09 -2.04", "Mg 2.09 0.00 -2.04", "Mg 0.01 2.08 -2.04", "Mg -2.08 2.09 0.05", "Mg -2.08 -2.09 0.05", "Mg 2.10 -2.09 0.06", "Mg 2.10 2.09 0.06", "Mg -2.16 0.00 2.12", "Mg 0.01 2.16 2.13", "Mg 0.01 -2.17 2.14", "Mg 2.17 0.00 2.15"]}, "Bader_charges_and_volumes_in_HSE06": "Na +0.83 e and 6.2 Å³; the perfect host's Mg +1.74 e and 4.5 Å³; the perfect host's O -1.74 e and 14.1 Å³", "elastic_dipole_eV": {"HSE06": [6.0, 6.0, 6.0, -0.8, 0.8, 0.1], "DD-r²SCAN": [6.9, 6.9, 6.7, 0.0, 0.0, 0.0], "HSEsol": [5.6, 5.5, 5.4, -0.6, 2.3, 0.2]}, "relaxation_volume_Å3": {"HSE06": 5.8, "DD-r²SCAN": 6.0, "HSEsol": 5.1}, "slopes_of_the_formation_energy": {"meV_per_%_of_biaxial_strain": {"(0 0 1), (0 1 0), (1 0 0)": {"HSE06": -82, "DD-r²SCAN": -95, "HSEsol": -77}}, "meV_per_%_of_strain_under_uniaxial_stress": {"[1 1 0]": {"HSE06": -40, "DD-r²SCAN": -45, "HSEsol": -39}, "[1 -1 0]": {"HSE06": -38, "DD-r²SCAN": -45, "HSEsol": -34}, "[1 0 -1]": {"HSE06": -31, "DD-r²SCAN": -44, "HSEsol": -11}, "[0 1 1]": {"HSE06": -31, "DD-r²SCAN": -44, "HSEsol": -29}, "[1 0 1]": {"HSE06": -47, "DD-r²SCAN": -44, "HSEsol": -61}, "[0 1 -1]": {"HSE06": -47, "DD-r²SCAN": -44, "HSEsol": -42}}}}, {"charge": -1, "net_spin_μB": 0, "structure_in_HSE06": {"point_group_within_0.1_Å": "m-3m", "in_words": "One Na has 6 O at 2.21 to 2.22 Å and 12 Mg at 2.94 to 2.95 Å, and lies on a site of Mg, which in the perfect crystal has 6 neighbours at a mean 2.10 Å.", "nearest_atoms_Å": ["Na 0.00 0.00 0.00", "O 0.00 0.00 2.22", "O 0.00 -2.22 0.00", "O 2.21 0.00 0.00", "O 0.00 0.00 -2.22", "O -2.22 0.00 0.00", "O 0.00 2.22 0.00", "Mg -2.08 -2.08 0.00", "Mg 0.00 -2.08 -2.08", "Mg 0.00 -2.08 2.08", "Mg 2.08 0.00 -2.08", "Mg 2.08 0.00 2.08", "Mg 2.08 -2.08 0.00", "Mg -2.08 2.08 0.00", "Mg -2.08 0.00 2.08", "Mg 0.00 2.08 2.08", "Mg -2.08 0.00 -2.08", "Mg 0.00 2.08 -2.08", "Mg 2.08 2.08 0.00"]}, "Bader_charges_and_volumes_in_HSE06": "Na +0.83 e and 6.2 Å³", "elastic_dipole_eV": {"HSE06": [5.8, 5.8, 5.8, 0.0, 0.0, 0.0], "DD-r²SCAN": [6.0, 6.0, 6.0, 0.0, 0.0, 0.0], "r²SCAN": [5.5, 5.5, 5.5, 0.0, 0.0, 0.0], "HSEsol": [5.7, 5.7, 5.7, 0.0, 0.0, 0.0]}, "relaxation_volume_Å3": {"HSE06": 5.6, "DD-r²SCAN": 5.3, "r²SCAN": 5.3, "HSEsol": 5.3}, "relaxation_volume_with_the_Fermi_level_at_the_conduction_band_Å3": {"HSE06": -4.7, "DD-r²SCAN": -5.0, "r²SCAN": -4.5, "HSEsol": -4.9}, "slopes_of_the_formation_energy": {"meV_per_%_of_biaxial_strain": {"(0 0 1), (0 1 0), (1 0 0)": {"HSE06": -79, "DD-r²SCAN": -84, "r²SCAN": -77, "HSEsol": -79}}, "meV_per_%_of_strain_under_uniaxial_stress": {"[1 1 0], [1 -1 0], [1 0 -1], [0 1 1], [1 0 1], [0 1 -1]": {"HSE06": -38, "DD-r²SCAN": -39, "r²SCAN": -36, "HSEsol": -37}}}}], "levels": [{"transition": "(0/-1)", "above_the_valence_band_eV": {"HSE06": 0.28, "DD-r²SCAN": 1.29, "HSEsol": 0.24}, "growth_of_its_distance_from_the_valence_band_meV_per_GPa": {"HSE06": -1, "DD-r²SCAN": -4, "HSEsol": 1}, "growth_of_its_distance_from_the_conduction_band_meV_per_GPa": {"HSE06": 65, "DD-r²SCAN": 69, "HSEsol": 62}}], "agreement_of_the_methods": "Each of the defect's volumes and slopes has 3 to 4 methods. Of the 14 that aren't close to zero, they differ on the sign of 1 (the shift of (0/-1) from the valence band), and their range is a median 14% of the largest size. They differ on the order of the charges' volumes.", "series_in_HSE06": {"hydrostatic_pressure": {"volume_change_%": [-1.5, 0.0, 1.5], "pressure_GPa": [2.59, 0.0, -2.42], "band_gap_eV": [6.718, 6.554, 6.395], "charge_0": {"change_in_formation_energy_meV": [90, 0, -91], "mean_distance_from_Na_to_its_6_nearest_O_Å": [2.191, 2.203, 2.216]}, "charge_-1": {"change_in_formation_energy_meV": [87, 0, -87], "mean_distance_from_Na_to_its_6_nearest_O_Å": [2.203, 2.216, 2.229]}, "(0/-1)_above_the_valence_band_eV": [0.274, 0.276, 0.28]}, "biaxial_strain_on_(0 0 1)_unless_another_is_named": {"strain_%": [-2.0, -1.0, 0.0, 1.0, 2.0], "stress_GPa": [-7.76, -3.63, 0.0, 3.2, 6.02], "volume_change_per_unit_strain": 1.36, "band_gap_eV": [6.792, 6.671, 6.554, 6.392, 6.232], "rise_of_the_valence_top_beyond_its_mean_slope_meV": [51, 29, 0, 15, 28], "charge_0": {"change_in_formation_energy_meV": [172, 84, 0, -82, -171], "mean_distance_from_Na_to_its_6_nearest_O_Å": [2.18, 2.192, 2.203, 2.22, 2.237]}, "charge_-1": {"change_in_formation_energy_meV": [111, 52, 0, -93, -182], "mean_distance_from_Na_to_its_6_nearest_O_Å": [2.192, 2.204, 2.216, 2.227, 2.239]}, "(0/-1)_above_the_valence_band_eV": [0.215, 0.244, 0.276, 0.265, 0.264]}, "uniaxial_stress_along_[1 1 0]_unless_another_is_named": {"strain_%": [-1.0, 0.0, 1.0], "stress_GPa": [-3.36, 0.0, 3.15], "volume_change_per_unit_strain": 0.65, "band_gap_eV": [6.59, 6.554, 6.438], "rise_of_the_valence_top_beyond_its_mean_slope_meV": [33, 0, 45], "charge_0": {"direction": ["[1 0 -1]", null, "[1 0 1]"], "change_in_formation_energy_meV": [11, 0, -63], "mean_distance_from_Na_to_its_6_nearest_O_Å": [2.203, 2.203, 2.214]}, "charge_-1": {"change_in_formation_energy_meV": [5, 0, -84], "mean_distance_from_Na_to_its_6_nearest_O_Å": [2.21, 2.216, 2.221]}, "(0/-1)_above_the_valence_band_eV": [0.27, 0.276, 0.256]}}, "run_times": ["HSE06 relaxation and search for lower states of the perfect supercell, in the DFT code (160 atoms): 27 s on one H100.", "HSE06 relaxation and search for lower states, in the DFT code, 2 runs (160 atoms): 27 to 39 s each on one H200.", "HSE06 relaxations and searches for lower states under strain of the perfect supercell, in the DFT code (160 atoms): 40 s on one H100.", "HSE06 relaxations and searches for lower states under strain of the perfect supercell, in the DFT code, 4 runs (160 atoms): 38 to 82 s each on one H200.", "HSE06 relaxations and searches for lower states under strain, in the DFT code, 2 runs (160 atoms): 133 to 269 s each on one H200.", "DD-r²SCAN relaxation and search for lower states of the perfect supercell, in the DFT code (160 atoms): 33 s on one H200.", "DD-r²SCAN relaxation and search for lower states, in the DFT code, 2 runs (160 atoms): 34 to 55 s each on one H200.", "r²SCAN relaxation and search for lower states of the perfect supercell, in the DFT code (160 atoms): 104 s on 8 vCPUs (AMD EPYC).", "r²SCAN relaxation and search for lower states, in the DFT code, 2 runs (160 atoms): 138 to 330 s each on 8 vCPUs (AMD EPYC).", "HSEsol relaxation and search for lower states of the perfect supercell, in the DFT code (160 atoms): 41 s on one H200.", "HSEsol relaxation and search for lower states, in the DFT code, 2 runs (160 atoms): 40 to 51 s each on one H200."]}